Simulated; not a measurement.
{"material": "R-3c AlF₃(0001) on P2₁2₁2₁ BaSiO₃(001)", "family": "junctions of semiconductors and insulators", "design": {"substrate": "BaSiO3", "film": "AlF3", "fit": 1}, "method": "One abrupt interface between two stoichiometric slabs in vacuum, at 0 K, with the film strained to the substrate. Indices are on the axes of each space group's standard setting. Each crystal was relaxed beforehand in r²SCAN+rVV10 in VASP. The learned potential PET-MAD ranked its faces and endings, and with D3 chose the arrangement, and but for magnetic metals and some other magnets set the film's thinning and inner displacements and each slab's far face, which DFT holds as they are. r²SCAN+rVV10 in our DFT code (PAW, 480 eV, dipole correction) relaxed up to 6 Å on each side of the interface, and the same atoms of each slab alone, for up to three pairs of endings. The values are those of the pair with the highest work of separation less the cost of its two cuts, which is the potential's less what the bare slabs gain in DFT. Band edges are those of the unstrained bulk crystals in HSE06, plus any spin–orbit shift from r²SCAN in VASP, lined up by the atoms' potentials in each slab's middle, and followed to the interface along any field there.", "check_against_measurements": {"summary": "The valence offsets were compared with published measurements on 103 pairs, whatever face was measured, and the conduction offsets on 40, many of them derived from measured gaps. They were 0.91 and 0.93 eV off (root mean square). Half of the valence offsets were within 0.38 eV, but 19 missed by over 1 eV, and the worst by 3.9 eV. Sorted afterwards, those with a face that is said to be made neutral by a partly filled plane, or with a warning of a field, did no better than predicting no change, and those with a gap of over 6 eV were about 1.2 eV off. The work and the dipole are unchecked. About a fifth of the library was added after this comparison: most of its magnets, ordered alloys and semimetals, every crystal of over 24 atoms, and those with Pr, Nd or a noble gas.", "properties": {"valence offset": {"bar": "missed, with a mean error in a change of 0.92 eV, against a bar of 0.35 and 1.76 for predicting no change", "least_change_taken_as_resolved": "0.95 eV"}, "conduction offset": {"bar": "missed, with a mean error in a change of 0.70 eV, against a bar of 0.35 and 1.42 for predicting no change", "least_change_taken_as_resolved": "0.95 eV"}}}, "known_limit": "Our DFT code often warns that a k-mesh, which is shifted off Γ, lacks the crystal's symmetry. For 107 bulk crystals with that warning, the HSE06 gaps were within 0.1 eV of VASP's. Its effect on the slabs is untested.", "warnings": ["Nothing tests how far the two crystals would react in time, or whether this interface could be grown. Other faces, endings or oxygen contents can give very different values."], "caution": "Some of these results are doubtful; see the notes after them.", "substrate": {"formula": "BaSiO3", "space_group": "P2_12_12_1", "lattice_lengths_A": [4.569, 5.577, 12.419], "face": "(001)", "cells_in_the_ending": 1, "outer_planes_before_relaxing": "O, Ba at 0.3 Å, SiO at 1.0 Å, O at 1.5 Å", "on_the_relaxed_bare_face": "each element's outermost atom lies at a depth of 0.0 Å for O, 0.3 Å for Ba and 1.1 Å for Si", "hse06_gap_eV": 6.46, "r2scan_rvv10_gap_without_spin_orbit_coupling_eV": 5.34, "spin_orbit_coupling_included": true, "bare_ionisation_energy_eV": 6.36, "bare_electron_affinity_eV": -0.09}, "film": {"formula": "AlF3", "space_group": "R-3c", "lattice_lengths_A": [4.795, 4.795, 12.48], "face": "(0001)", "cells_in_the_ending": 2, "outer_planes_before_relaxing": "F, Al at 1.0 Å, F₅ at 2.1 Å", "on_the_relaxed_bare_face": "each element's outermost atom lies at a depth of 0.0 Å for F and 1.6 Å for Al", "note": "The lattice lengths are the unstrained crystal's, and the bare levels the strained film's.", "hse06_gap_eV": 10.75, "r2scan_rvv10_gap_without_spin_orbit_coupling_eV": 9.22, "spin_orbit_coupling_included": false, "bare_ionisation_energy_eV": 13.32, "bare_electron_affinity_eV": 2.57}, "fit": "4 cells of AlF₃(0001) on 3 of BaSiO₃(001), with [11-20] along [100], in 76.4 Å² and 234 atoms; the film is strained by +0.7% and −4.7% in the plane and +0.9% along its normal", "values": {"valence_offset_eV": -4.61, "conduction_offset_eV": -0.32, "work_of_separation_J_per_m2": 0.93, "shortest_distance_across_A": 1.73, "interface_dipole_eV": 2.34, "alignment": "staggered (type II), with the lower conduction edge in AlF₃ and the higher valence edge in BaSiO₃"}, "standard_errors": {}, "definitions": {"valence_offset_eV": "The film's valence edge less the substrate's.", "conduction_offset_eV": "The film's conduction edge less the substrate's.", "work_of_separation_J_per_m2": "The energy to part the interface into two relaxed slabs, with the film still strained.", "shortest_distance_across_A": "The shortest distance between an atom of the substrate and one of the film.", "interface_dipole_eV": "How far joining raises the film's levels against the substrate's, from where a common vacuum level puts them."}, "search": ["the learned potential PET-MAD, with D3's dispersion, relaxed 64 placings of 2 pairs of endings, and has a work of separation of 0.99 J/m² for this one", "BaSiO₃ ends, before relaxing and in one cell of its face, in O, Ba at 0.3 Å, SiO at 1.0 Å, O at 1.5 Å", "AlF₃(0001) is made neutral by a partly filled outer plane, and ends, before relaxing and in 2 cells of its face, in F, Al at 1.0 Å, F₅ at 2.1 Å"], "other_endings": ["in the same DFT with AlF₃ ending in F₃, Al₂ at 1.0 Å, F₆ at 2.1 Å, which ranks 0.38 J/m² behind: valence offset −5.22 eV, conduction offset −0.94 eV, dipole +2.96 eV and work of separation 0.63 J/m², with a bare ionisation energy of 14.55 eV for AlF₃ and Al–O nearest across (its joined cell's furthest atom, of F, moved 1.60 Å; less sure, for a rearranged joined cell, a rearranged bare slab and an unsettled relaxation)"], "bonding": "shortest distance across 1.73 Å (Al–O, the film's atom first); contacts within 1.17 times their covalent radii and 0.7 Å of both atoms' shortest: Al–O 2.6 per nm² at 1.73–1.79 Å, F–Ba 7.8 per nm² at 2.58–3.08 Å", "structure": {"cell_A": [[4.569, 0.0, 0.0], [0.0, 16.73, 0.0], [0.0, 0.0, 51.84]], "symbols": "O Ba O Si O O Si O Ba O O Ba O Si O O Si O Ba O O Ba O Si O O Si O Ba O O Ba O Si O O Si O Ba O O Ba O Si O O Si O Ba O O Ba O Si O O Si O Ba O O Ba O Si O O Si O Ba O O Ba O Si O O Si O Ba O O Ba O Si O O Si O Ba O F Al F F F F F Al Al F F F F F F Al Al F F F F F F Al Al F F F F F F Al Al F F F F F F Al Al F F F F F F Al Al F F F F F F Al Al F F F F F F Al Al F F F F F Al F F Al F F F F F Al Al F F F F F F Al Al F F F F F F Al Al F F F F F F Al Al F F F F F F Al Al F F F F F F Al Al F F F F F F Al Al F F F F F F Al Al F F F F F Al F", "substrate_atoms": 90, "positions_from_the_learned_potential_A": [[3.47, 2.27, 6.68], [1.26, 3.79, 6.97], [3.47, 5.15, 7.47], [3.77, 1.13, 7.74], [0.84, 1.17, 8.12], [3.13, 1.52, 9.25], [1.5, 1.66, 9.57], [1.21, 3.23, 9.76], [3.54, 4.53, 10.42], [1.16, 0.66, 10.77], [3.41, 3.43, 12.81], [1.05, 1.76, 13.13], [3.4, 0.45, 13.72], [3.1, 4.47, 13.98], [1.48, 4.36, 14.35], [3.76, 4.01, 15.44], [0.81, 3.89, 15.81], [1.11, 2.34, 16.07], [3.34, 1.03, 16.66], [1.13, 4.94, 16.98], [3.43, 2.14, 19.21], [1.25, 3.76, 19.26], [3.48, 5.26, 19.14], [3.63, 0.91, 20.22], [0.61, 0.84, 20.8], [2.88, 1.05, 21.7], [1.37, 1.63, 22.03], [1.2, 3.21, 21.94], [3.71, 4.69, 23.08], [0.91, 1.12, 23.54], [3.47, 7.85, 6.68], [1.26, 9.37, 6.97], [3.47, 10.73, 7.47], [3.77, 6.7, 7.74], [0.84, 6.75, 8.12], [3.13, 7.09, 9.25], [1.5, 7.23, 9.57], [1.21, 8.8, 9.76], [3.54, 10.11, 10.42], [1.16, 6.24, 10.77], [3.41, 9.01, 12.81], [1.05, 7.33, 13.13], [3.4, 6.02, 13.72], [3.1, 10.05, 13.98], [1.48, 9.93, 14.35], [3.76, 9.58, 15.44], [0.81, 9.47, 15.81], [1.11, 7.92, 16.07], [3.34, 6.61, 16.66], [1.13, 10.51, 16.98], [3.71, 7.94, 18.97], [1.42, 9.48, 19.32], [3.62, 10.64, 20.46], [3.94, 6.61, 19.83], [0.97, 6.42, 20.24], [3.29, 6.8, 21.36], [1.65, 6.94, 21.66], [1.39, 8.52, 21.74], [3.77, 9.34, 22.74], [1.34, 6.06, 22.92], [3.47, 13.42, 6.68], [1.26, 14.95, 6.97], [3.47, 16.31, 7.47], [3.77, 12.28, 7.74], [0.84, 12.33, 8.12], [3.13, 12.67, 9.25], [1.5, 12.81, 9.57], [1.21, 14.38, 9.76], [3.54, 15.69, 10.42], [1.16, 11.82, 10.77], [3.41, 14.58, 12.81], [1.05, 12.91, 13.13], [3.4, 11.6, 13.72], [3.1, 15.62, 13.98], [1.48, 15.51, 14.35], [3.76, 15.16, 15.44], [0.81, 15.05, 15.81], [1.11, 13.49, 16.07], [3.34, 12.19, 16.66], [1.13, 16.09, 16.98], [3.37, 13.02, 19.22], [1.17, 14.96, 19.41], [3.38, 16.24, 19.49], [3.76, 12.23, 20.56], [0.78, 12.58, 20.93], [3.07, 12.78, 21.98], [1.49, 13.1, 22.33], [1.32, 14.68, 22.5], [3.74, 15.68, 23.54], [1.0, 12.27, 23.61], [1.36, 3.09, 45.16], [1.33, 3.05, 43.53], [2.18, 1.78, 42.77], [4.4, 2.91, 42.72], [4.29, 0.37, 42.79], [0.14, 14.31, 42.83], [2.03, 4.42, 42.74], [3.64, 1.47, 41.7], [1.23, 14.01, 41.61], [0.46, 1.34, 40.55], [2.74, 0.32, 40.66], [3.05, 2.88, 40.64], [2.73, 13.84, 40.65], [0.45, 12.8, 40.6], [0.85, 15.47, 40.67], [1.33, 0.11, 39.58], [3.56, 4.24, 39.57], [4.44, 3.07, 38.52], [2.15, 4.02, 38.53], [1.87, 1.45, 38.5], [2.18, 15.63, 38.54], [4.48, 16.55, 38.53], [4.12, 14.0, 38.54], [1.3, 2.83, 37.47], [3.59, 15.38, 37.47], [2.73, 2.6, 36.42], [0.44, 1.66, 36.42], [0.78, 4.23, 36.42], [0.44, 15.15, 36.42], [2.73, 14.21, 36.42], [3.07, 0.04, 36.42], [3.59, 1.43, 35.37], [1.3, 13.98, 35.37], [2.17, 12.81, 34.32], [4.45, 13.76, 34.32], [4.11, 2.83, 34.32], [4.45, 0.26, 34.32], [2.16, 1.21, 34.32], [1.83, 15.37, 34.32], [3.59, 4.22, 33.27], [1.3, 0.04, 33.27], [0.44, 3.99, 32.22], [2.73, 3.05, 32.22], [3.07, 13.99, 32.22], [2.73, 16.54, 32.22], [0.44, 15.6, 32.22], [0.78, 1.44, 32.22], [1.3, 2.83, 31.17], [3.59, 15.38, 31.17], [4.47, 14.18, 30.12], [2.17, 15.13, 30.12], [1.85, 4.17, 30.06], [2.14, 1.62, 30.12], [4.43, 2.6, 30.13], [4.15, 0.03, 30.13], [1.34, 13.9, 29.1], [3.58, 1.4, 29.12], [2.76, 13.77, 28.02], [0.47, 12.74, 28.02], [0.79, 15.25, 28.01], [0.47, 1.21, 28.09], [2.74, 0.1, 28.11], [3.08, 2.67, 27.94], [3.66, 4.0, 26.82], [1.24, 16.7, 27.15], [0.11, 16.41, 25.92], [4.11, 13.81, 25.81], [0.09, 2.6, 25.83], [2.2, 3.6, 25.82], [2.19, 0.89, 25.94], [1.54, 2.14, 24.87], [2.99, 2.39, 23.97], [1.36, 11.45, 45.16], [1.33, 11.41, 43.53], [2.18, 10.14, 42.77], [4.4, 11.27, 42.72], [4.29, 8.74, 42.79], [0.14, 5.94, 42.83], [2.03, 12.79, 42.74], [3.64, 9.84, 41.7], [1.23, 5.65, 41.61], [0.46, 9.71, 40.55], [2.74, 8.69, 40.66], [3.05, 11.24, 40.64], [2.73, 5.48, 40.65], [0.45, 4.43, 40.6], [0.85, 7.11, 40.67], [1.33, 8.47, 39.58], [3.56, 12.61, 39.57], [4.44, 11.43, 38.52], [2.15, 12.39, 38.53], [1.87, 9.82, 38.5], [2.18, 7.26, 38.54], [4.48, 8.19, 38.53], [4.12, 5.63, 38.54], [1.3, 11.19, 37.47], [3.59, 7.01, 37.47], [2.73, 10.97, 36.42], [0.44, 10.03, 36.42], [0.78, 12.59, 36.42], [0.44, 6.78, 36.42], [2.73, 5.84, 36.42], [3.07, 8.41, 36.42], [3.59, 9.8, 35.37], [1.3, 5.62, 35.37], [2.17, 4.45, 34.32], [4.45, 5.39, 34.32], [4.11, 11.19, 34.32], [4.45, 8.63, 34.32], [2.16, 9.58, 34.32], [1.83, 7.01, 34.32], [3.59, 12.59, 33.27], [1.3, 8.41, 33.27], [0.44, 12.36, 32.22], [2.73, 11.42, 32.22], [3.07, 5.62, 32.22], [2.73, 8.18, 32.22], [0.44, 7.24, 32.22], [0.78, 9.8, 32.22], [1.3, 11.19, 31.17], [3.59, 7.01, 31.17], [4.51, 5.86, 30.05], [2.22, 6.73, 30.03], [1.88, 12.55, 30.13], [2.11, 10.0, 30.1], [4.42, 10.98, 30.15], [4.09, 8.41, 30.11], [1.35, 5.55, 28.96], [3.55, 9.81, 29.09], [2.73, 5.22, 27.84], [0.44, 4.32, 27.97], [0.9, 6.95, 27.85], [0.41, 9.61, 28.08], [2.74, 8.59, 27.97], [3.08, 11.22, 28.04], [3.61, 12.61, 26.94], [1.24, 8.52, 27.02], [0.24, 8.16, 25.71], [4.18, 5.13, 25.63], [4.31, 11.26, 25.81], [2.11, 12.41, 25.97], [1.93, 9.95, 26.17], [1.29, 11.24, 24.98], [1.5, 9.89, 23.92]], "relaxed_positions_A": [[3.47, 2.27, 6.68], [1.26, 3.79, 6.97], [3.47, 5.15, 7.47], [3.77, 1.13, 7.74], [0.84, 1.17, 8.12], [3.13, 1.52, 9.25], [1.5, 1.66, 9.57], [1.21, 3.23, 9.76], [3.54, 4.53, 10.42], [1.16, 0.66, 10.77], [3.41, 3.43, 12.81], [1.05, 1.76, 13.13], [3.4, 0.45, 13.72], [3.1, 4.47, 13.98], [1.48, 4.36, 14.35], [3.76, 4.01, 15.44], [0.81, 3.89, 15.81], [1.11, 2.34, 16.07], [3.34, 1.03, 16.66], [1.13, 4.94, 16.98], [3.43, 2.11, 19.23], [1.24, 3.74, 19.24], [3.46, 5.23, 19.19], [3.64, 0.89, 20.24], [0.63, 0.85, 20.82], [2.9, 1.06, 21.73], [1.39, 1.64, 22.05], [1.23, 3.22, 21.97], [3.7, 4.66, 23.04], [0.93, 1.12, 23.55], [3.47, 7.85, 6.68], [1.26, 9.37, 6.97], [3.47, 10.73, 7.47], [3.77, 6.7, 7.74], [0.84, 6.75, 8.12], [3.13, 7.09, 9.25], [1.5, 7.23, 9.57], [1.21, 8.8, 9.76], [3.54, 10.11, 10.42], [1.16, 6.24, 10.77], [3.41, 9.01, 12.81], [1.05, 7.33, 13.13], [3.4, 6.02, 13.72], [3.1, 10.05, 13.98], [1.48, 9.93, 14.35], [3.76, 9.58, 15.44], [0.81, 9.47, 15.81], [1.11, 7.92, 16.07], [3.34, 6.61, 16.66], [1.13, 10.51, 16.98], [3.7, 7.92, 18.99], [1.41, 9.45, 19.29], [3.6, 10.63, 20.46], [3.92, 6.59, 19.86], [0.95, 6.39, 20.27], [3.26, 6.8, 21.39], [1.62, 6.94, 21.68], [1.34, 8.51, 21.74], [3.71, 9.34, 22.71], [1.33, 6.06, 22.97], [3.47, 13.42, 6.68], [1.26, 14.95, 6.97], [3.47, 16.31, 7.47], [3.77, 12.28, 7.74], [0.84, 12.33, 8.12], [3.13, 12.67, 9.25], [1.5, 12.81, 9.57], [1.21, 14.38, 9.76], [3.54, 15.69, 10.42], [1.16, 11.82, 10.77], [3.41, 14.58, 12.81], [1.05, 12.91, 13.13], [3.4, 11.6, 13.72], [3.1, 15.62, 13.98], [1.48, 15.51, 14.35], [3.76, 15.16, 15.44], [0.81, 15.05, 15.81], [1.11, 13.49, 16.07], [3.34, 12.19, 16.66], [1.13, 16.09, 16.98], [3.4, 13.03, 19.23], [1.18, 14.92, 19.37], [3.4, 16.18, 19.58], [3.78, 12.22, 20.56], [0.8, 12.53, 20.94], [3.1, 12.8, 21.97], [1.51, 13.1, 22.32], [1.32, 14.69, 22.46], [3.73, 15.69, 23.45], [1.07, 12.29, 23.63], [1.37, 3.06, 45.16], [1.34, 3.02, 43.53], [2.19, 1.75, 42.77], [4.41, 2.88, 42.71], [4.3, 0.34, 42.79], [0.14, 14.27, 42.82], [2.04, 4.39, 42.74], [3.65, 1.44, 41.7], [1.24, 13.98, 41.61], [0.47, 1.31, 40.54], [2.75, 0.29, 40.66], [3.05, 2.85, 40.63], [2.74, 13.81, 40.65], [0.46, 12.77, 40.6], [0.86, 15.44, 40.67], [1.34, 0.08, 39.58], [3.57, 4.21, 39.57], [4.45, 3.04, 38.52], [2.15, 3.99, 38.53], [1.88, 1.42, 38.5], [2.19, 15.6, 38.53], [4.48, 16.52, 38.52], [4.13, 13.97, 38.54], [1.31, 2.8, 37.47], [3.6, 15.34, 37.47], [2.73, 2.57, 36.42], [0.45, 1.63, 36.42], [0.79, 4.2, 36.42], [0.45, 15.12, 36.42], [2.74, 14.18, 36.42], [3.08, 0.01, 36.42], [3.6, 1.4, 35.37], [1.31, 13.95, 35.37], [2.18, 12.78, 34.32], [4.46, 13.73, 34.32], [4.12, 2.8, 34.32], [4.46, 0.23, 34.32], [2.17, 1.18, 34.32], [1.84, 15.34, 34.32], [3.6, 4.19, 33.27], [1.31, 0.01, 33.27], [0.45, 3.96, 32.22], [2.74, 3.02, 32.22], [3.08, 13.95, 32.22], [2.73, 16.51, 32.22], [0.45, 15.57, 32.22], [0.79, 1.41, 32.22], [1.31, 2.8, 31.17], [3.6, 15.34, 31.17], [4.48, 14.15, 30.13], [2.18, 15.1, 30.13], [1.84, 4.14, 30.08], [2.16, 1.59, 30.13], [4.44, 2.56, 30.13], [4.15, -0.01, 30.14], [1.34, 13.87, 29.09], [3.59, 1.37, 29.11], [2.78, 13.73, 28.06], [0.47, 12.71, 28.04], [0.8, 15.23, 28.02], [0.48, 1.15, 28.1], [2.74, 0.07, 28.13], [3.09, 2.65, 27.97], [3.68, 3.97, 26.82], [1.25, 16.67, 27.14], [0.14, 16.34, 25.9], [4.11, 13.79, 25.84], [0.1, 2.57, 25.87], [2.21, 3.58, 25.86], [2.2, 0.89, 25.97], [1.56, 2.13, 24.89], [3.02, 2.37, 24.01], [1.37, 11.42, 45.16], [1.34, 11.38, 43.53], [2.19, 10.11, 42.77], [4.41, 11.24, 42.71], [4.3, 8.71, 42.79], [0.14, 5.91, 42.82], [2.04, 12.76, 42.74], [3.65, 9.81, 41.7], [1.24, 5.62, 41.61], [0.47, 9.67, 40.54], [2.75, 8.66, 40.66], [3.05, 11.21, 40.63], [2.74, 5.44, 40.65], [0.46, 4.4, 40.6], [0.86, 7.07, 40.67], [1.34, 8.44, 39.58], [3.57, 12.58, 39.57], [4.45, 11.4, 38.52], [2.15, 12.36, 38.53], [1.88, 9.79, 38.5], [2.19, 7.23, 38.53], [4.48, 8.16, 38.52], [4.13, 5.6, 38.54], [1.31, 11.16, 37.47], [3.6, 6.98, 37.47], [2.73, 10.93, 36.42], [0.45, 9.99, 36.42], [0.79, 12.56, 36.42], [0.45, 6.75, 36.42], [2.74, 5.81, 36.42], [3.08, 8.38, 36.42], [3.6, 9.77, 35.37], [1.31, 5.59, 35.37], [2.18, 4.42, 34.32], [4.46, 5.36, 34.32], [4.12, 11.16, 34.32], [4.46, 8.6, 34.32], [2.17, 9.55, 34.32], [1.84, 6.98, 34.32], [3.6, 12.56, 33.27], [1.31, 8.37, 33.27], [0.45, 12.33, 32.22], [2.74, 11.39, 32.22], [3.08, 5.59, 32.22], [2.73, 8.15, 32.22], [0.45, 7.21, 32.22], [0.79, 9.77, 32.22], [1.31, 11.16, 31.17], [3.6, 6.98, 31.17], [4.52, 5.84, 30.07], [2.23, 6.7, 30.04], [1.87, 12.53, 30.14], [2.13, 9.97, 30.12], [4.44, 10.95, 30.15], [4.09, 8.39, 30.13], [1.36, 5.52, 28.96], [3.56, 9.78, 29.09], [2.74, 5.19, 27.87], [0.46, 4.3, 27.98], [0.92, 6.93, 27.87], [0.43, 9.57, 28.11], [2.75, 8.56, 28.0], [3.09, 11.19, 28.06], [3.62, 12.58, 26.94], [1.25, 8.49, 27.01], [0.21, 8.13, 25.75], [4.2, 5.09, 25.64], [4.32, 11.24, 25.83], [2.11, 12.36, 26.02], [1.96, 9.91, 26.16], [1.28, 11.23, 24.98], [1.42, 9.88, 23.93]], "largest_force_eV_per_A": 0.104}, "notes_on_the_results": {"warnings": ["AlF₃'s bare levels, and so the dipole, are those of its partly filled plane, and may be far from a real surface's. So may the line-up, where the crystals hardly bond.", "The joined cell has rearranged, moving an atom of F in AlF₃ by 1.7 Å, and another search could end elsewhere.", "Alone, the slab of AlF₃ has rearranged, moving an atom of F by 1.5 Å. Its bare levels are that slab's, and the work is measured against it."]}, "run_times": ["structure search with the learned potential PET-MAD and D3 (234 atoms): 1,465 s on 16 vCPUs (AMD EPYC).", "r²SCAN+rVV10 potentials and edges of a bulk crystal in our DFT code, 2 runs (8 to 20 atoms): 9 to 14 s each on 16 vCPUs (AMD EPYC).", "HSE06 band edges of a bulk crystal in our DFT code, 2 runs (8 to 20 atoms): 10 to 12 s each on 16 vCPUs (AMD EPYC, Intel Xeon).", "r²SCAN+rVV10 relaxation of a slab in our DFT code, 7 runs (90 to 234 atoms): 100 to 3,631 s each on 16 vCPUs (Intel Xeon).", "r²SCAN+rVV10 single point of a slab in our DFT code, 5 runs (90 to 234 atoms): 57 to 511 s each on 16 vCPUs (AMD EPYC, Intel Xeon)."]}